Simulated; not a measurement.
{"property": "segregation of a dopant, solute or vacancy to a planar fault", "host": "ZnSe", "host_structure": "zinc-blende", "fault": "intrinsic stacking fault on (1 1 1)", "guest": "Sb on a site of Se, at a charge of −1", "series": ["Guests on sites of Se at the intrinsic stacking fault on (1 1 1) in zinc-blende ZnSe"], "definition": "A segregation energy is that of the cell with the guest at a site, less that with it at the reference, 12.7 Å from the fault's middle. A negative one means that the fault binds the guest. The cell has a uniform background of opposite charge, and no free carriers. The record is for this charge alone, which needn't be the stable one. The fault is polar: in r²SCAN an electron's potential energy steps by +0.013 eV across it, as the height rises towards the cation face. So a negative guest lies 0.013 eV higher anywhere above the fault, until free carriers screen the step. Its energies are shifted to count from the crystal on the other side, with the repeated cell's own field taken out. Every method takes r²SCAN's step, so they agree more than they otherwise would.", "method": "r²SCAN, with plane waves and PAW, in a fixed periodic cell of 192 sites, in which the faults lie 26 Å apart and the guest 13.9 Å from its images. The learned potential PET-MAD, which knows no charge, relaxed 20 starts, with the guest or its neighbours pushed off each site. r²SCAN relaxed every atom, from each ideal site, shaken and without symmetry. The plane waves faded out smoothly about a cutoff of 450 eV, with Gaussian smearing of 0.01 eV, and energies are taken to zero width. The k-mesh was 2×2×1, shifted off Γ. The DFT code's search for lower electronic states ran on each final structure, and included magnetic ones. HSE06 and PBEsol repeated the main sites as single points on r²SCAN's structures, at 300 and 300 eV. The structures were scaled by 0.994 for PBEsol, which brings the pure host to that functional's own volume. There is no spin–orbit coupling, and no vibration or temperature. Neighbours are listed out to 2.99 Å, or to 1.22 times the nearest one's distance if that is more.", "known_errors": "No segregation energy has been checked against a measurement. Wider or longer cells moved ten guests' energies by 0.003 eV (3%) on average, and at most by 0.019. A search with about three times the starts, and harder shakes, changed one of 32 cases drawn at random by over 0.01 eV: an interstitial H, by 0.08. None of those guests had a lone pair.", "segregation_energy_on_the_site_nearest_the_fault's_middle_eV": {"r2SCAN": 0.013, "HSE06": 0.012, "PBEsol": 0.012}, "agreement": "The methods agree on the sign. They span 0.001, or 8% of their mean size.", "lowest_site_near_the_fault": {"height_ang": -3.69, "segregation_energy_eV": {"r2SCAN": 0.005, "HSE06": 0.002, "PBEsol": 0.004}}, "sites": [{"height_ang": -0.41, "segregation_energy_eV": {"r2SCAN": 0.013, "HSE06": 0.012, "PBEsol": 0.012}, "r2SCAN": {"without_the_guest": {"stacking": "hexagonal", "neighbours_ang": "4 Zn at 2.457", "bader_charge_e": -0.84}, "neighbours_ang": "4 Zn at 2.508", "move_off_the_site_ang": 0.01, "bader_charge_e": -0.52, "gap_on_a_mesh_that_misses_the_band_edges_eV": 1.91}}, {"height_ang": 2.87, "segregation_energy_eV": {"r2SCAN": 0.014, "HSE06": 0.016, "PBEsol": 0.014}, "r2SCAN": {"without_the_guest": {"stacking": "hexagonal", "neighbours_ang": "4 Zn at 2.455", "bader_charge_e": -0.84}, "neighbours_ang": "3 Zn at 2.505, 1 Zn at 2.511", "move_off_the_site_ang": 0.01, "bader_charge_e": -0.51, "gap_on_a_mesh_that_misses_the_band_edges_eV": 1.92}}, {"height_ang": -3.69, "segregation_energy_eV": {"r2SCAN": 0.005, "HSE06": 0.002, "PBEsol": 0.004}, "r2SCAN": {"without_the_guest": {"stacking": "cubic", "neighbours_ang": "4 Zn at 2.455", "bader_charge_e": -0.84}, "neighbours_ang": "4 Zn at 2.506", "move_off_the_site_ang": 0.01, "bader_charge_e": -0.52, "gap_on_a_mesh_that_misses_the_band_edges_eV": 1.94}}, {"height_ang": -10.24, "segregation_energy_eV": {"r2SCAN": 0.0}, "r2SCAN": {"without_the_guest": {"stacking": "cubic", "neighbours_ang": "4 Zn at 2.454", "bader_charge_e": -0.84}, "neighbours_ang": "4 Zn at 2.505", "move_off_the_site_ang": 0.0, "bader_charge_e": -0.51, "gap_on_a_mesh_that_misses_the_band_edges_eV": 1.99}}, {"height_ang": 12.69, "role": "the reference", "stands_at_eV": 0.013, "r2SCAN": {"without_the_guest": {"stacking": "cubic", "neighbours_ang": "4 Zn at 2.454", "bader_charge_e": -0.84}, "neighbours_ang": "4 Zn at 2.505", "move_off_the_site_ang": 0.0, "bader_charge_e": -0.51, "gap_on_a_mesh_that_misses_the_band_edges_eV": 1.98}}], "clean_fault_r2SCAN": {"energy_mJ_per_m2": 18.9, "expansion_along_the_normal_ang": 0.024, "volume_for_each_site_ang3": 22.77}, "perfect_crystal_r2SCAN": {"space_group": "F-43m (216)", "unstrained_cell_to_which_the_indices_refer": {"a_ang": 5.667, "b_ang": 5.667, "c_ang": 5.667, "alpha": 90.0, "beta": 90.0, "gamma": 90.0}, "bulk_modulus_at_fixed_shape_and_sites_GPa": 65, "unstrained_gap_eV": 1.88}, "structures_r2SCAN": {"about": "The atoms are those nearest the guest, in Å from it, with z along the fault's normal.", "cell_ang": [[12.021, -6.94, 0.0], [0.0, 13.88, 0.0], [0.0, 0.0, 26.197]], "at_a_height_of_-0.41_ang": ["Sb 0.000 0.000 0.000", "Zn 2.043 1.180 0.850", "Zn -0.001 -2.359 0.850", "Zn -2.043 1.179 0.849", "Zn -0.001 0.000 -2.511", "Zn 0.000 0.000 4.061", "Se 4.061 0.015 0.010", "Se 2.017 -3.525 0.010", "Se -2.044 3.510 0.010", "Se 2.043 3.510 0.010", "Se -2.018 -3.525 0.010", "Se -4.062 0.015 0.010", "Se 2.025 1.170 -3.339", "Se 0.000 -2.339 -3.339", "Se -2.026 1.170 -3.339", "Se 2.033 1.174 3.336", "Se -0.001 -2.348 3.336", "Se -2.034 1.174 3.336"], "at_the_reference": ["Sb 0.000 0.000 0.000", "Zn -2.045 -1.181 0.832", "Zn 0.000 2.361 0.832", "Zn 2.045 -1.180 0.832", "Zn 0.000 0.000 -2.507", "Se 2.039 -3.511 0.002", "Se -2.022 3.521 0.002", "Se 2.022 3.522 0.002", "Se 4.061 -0.010 0.002", "Se -2.039 -3.512 0.002", "Se -4.061 -0.010 0.002", "Se -2.040 -1.178 3.317", "Se 0.000 2.356 3.317", "Se 2.040 -1.178 3.317", "Se 2.027 1.170 -3.330", "Se 0.000 -2.340 -3.330", "Se -2.026 1.170 -3.330"]}, "run_times": ["r²SCAN relaxation of the perfect crystal, in the DFT code (2 atoms): 9 s on 8 vCPUs (AMD EPYC).", "r²SCAN relaxation of a fault, with single points of it and of the perfect crystal, in the DFT code, 2 runs (16 to 28 atoms): 96 to 167 s each on 16 vCPUs (AMD EPYC).", "a search of a guest's sites and forms on the learned potential PET-MAD (192 atoms): 65 s on 16 vCPUs (Intel Xeon).", "r²SCAN runs of the wide cell without a guest, in the DFT code, 2 runs (192 atoms): 76 to 373 s each on 16 vCPUs (AMD EPYC, AMD EPYC 9755).", "r²SCAN relaxation and single point of a guest at one site, in the DFT code, 5 runs (192 atoms): 489 to 1,950 s each on 16 vCPUs (AMD EPYC, Intel Xeon).", "HSE06 single points on r²SCAN's structures, in the DFT code (192 atoms): 94 s on one H100.", "PBEsol search for the perfect crystal's volume, in the DFT code (2 atoms): 4 s on 8 vCPUs (AMD EPYC).", "PBEsol single points on r²SCAN's structures, in the DFT code, 4 runs (192 atoms): 303 to 443 s each on 16 vCPUs (AMD EPYC, Intel Xeon, Intel Xeon 6975P-C)."]}